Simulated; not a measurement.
{"material": "Im-3m Fe(111) on I4/mmm Bi₂O₂Te(101)", "family": "metals on semiconductors and insulators", "design": {"substrate": "Bi2O2Te", "film": "Fe", "fit": 1}, "method": "One abrupt interface between two stoichiometric slabs in vacuum, at 0 K, with the film strained to the substrate. Indices are on the axes of each space group's standard setting. Each crystal was relaxed beforehand in r²SCAN+rVV10 in VASP. The learned potential PET-MAD ranked its faces and endings, and with D3 chose the arrangement, and but for magnetic metals and some other magnets set the film's thinning and inner displacements and each slab's far face, which DFT holds as they are. r²SCAN+rVV10 in our DFT code (PAW, 480 eV, dipole correction) relaxed up to 6 Å on each side of the interface, and the same atoms of each slab alone, for up to three pairs of endings. The values are those of the pair with the highest work of separation less the cost of its two cuts, which is the potential's less what the bare slabs gain in DFT. Band edges are those of the unstrained bulk crystals in HSE06, plus any spin–orbit shift, lined up by the atoms' potentials in each slab's middle, and followed to the interface along any field there. The spin–orbit shifts of Bi₂O₂Te are HSE06's own, on that build. They're how far the whole zone's edges move, against the mean potential, when the coupling is turned on.", "check_against_measurements": {"summary": "The barriers were compared with published measurements on 249 pairs, whatever face was measured and with a pair's two barriers related by its measured gap, and were 0.45 eV off for electrons and 0.53 for holes (root mean square), with the largest misses on wide gaps. Their differences between two substrates under one metal beat predicting none, though for electrons only narrowly without the gaps of over 5 eV, but those between two metals on one substrate didn't: they were 0.44 eV off against 0.38, though 70% of those measured at 0.2 eV or more had the right sign. The works were compared with those of 62 pairs, mostly from liquid drops on ceramics or glass and then raised by 28% (the median by which the solid metals' calculated surface energies exceed their liquids' measured surface tensions), and were 0.76 J/m² too high on average, most of all on nitrides, SiC and diamond, and their differences were worse than predicting none (1.04 against 0.54 J/m²). The dipole is unchecked. Where two metals' barriers were calculated to differ by 0.65 eV or more, the measured difference was typically a third of that, so a ranking of metals is the calculation's, and may not hold in real contacts. The 25 electron barriers that were calculated at 0.6 eV or less, with 1.5 eV or more for holes, were 0.5 eV too low on average. About a fifth of the library was added after this comparison: most of its magnets, ordered alloys and semimetals, every crystal of over 24 atoms, and those with Pr, Nd or a noble gas. Eleven electron barriers with those metals, seven of them Cr's, were then 0.77 eV off, or 0.43 without Cr on BN, which was 2.2 eV too low. Three more were stopped unfinished.", "properties": {"electron barrier": {"bar": "missed, with an error in a change of substrate of 0.63 eV, against a bar of 0.40 and 1.31 for predicting no change", "least_change_taken_as_resolved": "0.65 eV"}, "hole barrier": {"bar": "missed, with an error in a change of substrate of 0.80 eV, against a bar of 0.40 and 1.71 for predicting no change", "least_change_taken_as_resolved": "0.8 eV"}}, "failed": {"a barrier's change between two metals on one substrate": "an error of 0.44 eV, against a bar of 0.40 and 0.38 for predicting no change", "work of separation": "an error in a change of 1.04 J/m², against a bar of 0.45 and 0.54 for predicting no change"}}, "known_limit": "Against measurements of liquid metals on crystals with a gap, this method's works of separation did worse than predicting no change. They are those of ideal, clean faces, and can be many times the measured ones, above all on diamond, SiC and nitrides. Our DFT code often warns that a k-mesh, which is shifted off Γ, lacks the crystal's symmetry. For 107 bulk crystals with that warning, the HSE06 gaps were within 0.1 eV of VASP's. Its effect on the slabs is untested.", "warnings": ["Nothing tests how far the two crystals would react in time, or whether this interface could be grown. Other faces, endings or oxygen contents can give very different values."], "caution": "Some of these results are doubtful; see the notes after them.", "substrate": {"formula": "Bi2O2Te", "space_group": "I4/mmm", "lattice_lengths_A": [3.98, 3.98, 12.696], "face": "(101)", "cells_in_the_ending": 1, "outer_planes_before_relaxing": "Bi, O at 0.4 Å, Te at 1.3 Å, O at 2.3 Å", "on_the_relaxed_bare_face": "each element's outermost atom lies at a depth of 0.0 Å for Bi, 0.2 Å for O and 0.9 Å for Te", "hse06_gap_eV": 0.1, "r2scan_rvv10_gap_without_spin_orbit_coupling_eV": 0.18, "spin_orbit_coupling_included": true, "bare_ionisation_energy_eV": 4.17, "bare_electron_affinity_eV": 4.07}, "film": {"formula": "Fe", "space_group": "Im-3m", "lattice_lengths_A": [2.855, 2.855, 2.855], "face": "(111)", "cells_in_the_ending": 1, "outer_planes_before_relaxing": "Fe, Fe at 0.8 Å, Fe at 1.6 Å, Fe at 2.5 Å", "note": "The lattice lengths are the unstrained crystal's, and the bare levels the strained film's.", "bare_work_function_eV": 3.85}, "fit": "4 cells of Fe(111) on 2 of Bi₂O₂Te(101), with [10-1] along [010], in 53.0 Å² and 116 atoms; the film is strained by −1.4% and −4.9% in the plane and +3.5% along its normal", "values": {"electron_barrier_eV": null, "hole_barrier_eV": null, "work_of_separation_J_per_m2": 1.77, "shortest_distance_across_A": 1.83, "interface_dipole_eV": null}, "standard_errors": {"electron_barrier_eV": null, "hole_barrier_eV": null, "interface_dipole_eV": null}, "definitions": {"electron_barrier_eV": "The substrate's conduction edge less the Fermi level.", "hole_barrier_eV": "The Fermi level less the substrate's valence edge.", "work_of_separation_J_per_m2": "The energy to part the interface into two relaxed slabs, with the film still strained.", "shortest_distance_across_A": "The shortest distance between an atom of the substrate and one of the film.", "interface_dipole_eV": "How far joining raises the film's levels against the substrate's, from where a common vacuum level puts them.", "standard_errors": "Rough allowances for tied endings, a field in a slab, charge in r²SCAN's bands or a semimetal's gap on the k-mesh. They aren't statistical, and leave out the method's own error."}, "search": ["the learned potential PET-MAD, with D3's dispersion, relaxed 32 placings, and has a work of separation of 3.05 J/m² for this one", "Bi₂O₂Te ends, before relaxing and in one cell of its face, in Bi, O at 0.4 Å, Te at 1.3 Å, O at 2.3 Å", "the potential has no spin, and was given Cr in place of Fe", "in the search, ferromagnetic Fe kept its bulk's structure throughout"], "other_endings": [], "bonding": "shortest distance across 1.83 Å (Fe–O, the film's atom first); contacts within 1.17 times their covalent radii and 0.7 Å of both atoms' shortest: Fe–O 3.8 per nm² at 1.83–1.90 Å, Fe–Te 11.3 per nm² at 2.62–2.73 Å, Fe–Bi 7.6 per nm² at 2.86–2.88 Å", "structure": {"cell_A": [[3.98, 0.0, 0.0], [0.0, 13.305, 0.0], [0.0, 0.0, 48.0]], "symbols": "Bi O Te O Bi Bi O Te O Bi Bi O Te O Bi Bi O Te O Bi Bi O Te O Bi Bi O Te O Bi Bi O Te O Bi Bi O Te O Bi Bi O Te O Bi Bi O Te O Bi Bi O Te O Bi Bi O Te O Bi Fe Fe Fe Fe Fe Fe Fe Fe Fe Fe Fe Fe Fe Fe Fe Fe Fe Fe Fe Fe Fe Fe Fe Fe Fe Fe Fe Fe Fe Fe Fe Fe Fe Fe Fe Fe Fe Fe Fe Fe Fe Fe Fe Fe Fe Fe Fe Fe Fe Fe Fe Fe Fe Fe Fe Fe", "substrate_atoms": 60, "positions_from_the_learned_potential_A": [[3.97, 1.5, 6.85], [1.99, 2.65, 7.11], [0.0, 5.94, 7.78], [3.98, 2.26, 8.9], [1.99, 3.42, 9.13], [3.98, 0.48, 10.45], [1.99, 1.7, 10.76], [0.0, 4.76, 11.69], [0.0, 1.14, 12.64], [1.99, 2.31, 13.01], [1.99, 6.02, 14.17], [1.99, 0.54, 14.54], [0.0, 3.57, 15.49], [1.99, 6.6, 16.44], [1.99, 1.12, 16.81], [1.99, 4.83, 17.97], [0.0, 6.0, 18.34], [0.0, 2.38, 19.29], [1.99, 5.41, 20.24], [0.0, 6.58, 20.6], [1.99, 3.64, 21.77], [0.0, 4.81, 22.14], [3.98, 1.22, 23.13], [1.99, 4.3, 24.0], [0.0, 5.35, 24.38], [2.0, 2.5, 25.4], [0.0, 3.55, 25.7], [2.03, 1.33, 28.33], [2.02, 4.29, 28.31], [0.03, 5.5, 28.07], [1.98, 8.15, 6.85], [3.98, 9.3, 7.11], [1.99, 12.59, 7.78], [1.99, 8.91, 8.9], [3.98, 10.07, 9.13], [1.99, 7.13, 10.45], [0.0, 8.35, 10.76], [1.99, 11.41, 11.69], [1.99, 7.79, 12.64], [0.0, 8.96, 13.01], [3.98, 12.67, 14.17], [0.0, 7.19, 14.54], [1.99, 10.22, 15.49], [0.0, 13.25, 16.44], [0.0, 7.77, 16.81], [3.98, 11.48, 17.97], [1.99, 12.66, 18.34], [1.99, 9.03, 19.29], [0.0, 12.06, 20.24], [1.99, 13.23, 20.6], [3.98, 10.29, 21.77], [1.99, 11.47, 22.14], [2.0, 7.88, 23.31], [3.97, 10.99, 24.0], [1.98, 12.06, 24.33], [3.95, 9.3, 25.56], [1.98, 10.37, 25.66], [2.03, 8.01, 28.28], [2.02, 10.97, 28.34], [0.04, 12.1, 28.03], [0.04, 11.92, 41.15], [0.04, 0.83, 40.29], [2.03, 13.03, 39.44], [0.04, 11.92, 38.59], [0.04, 0.83, 37.74], [2.03, 13.03, 36.88], [0.04, 11.92, 36.03], [0.04, 0.83, 35.18], [2.03, 13.03, 34.33], [0.04, 11.92, 33.47], [0.04, 0.83, 32.62], [2.03, 13.03, 31.77], [0.04, 11.92, 30.91], [0.04, 0.83, 30.06], [2.03, 8.59, 41.15], [2.03, 10.81, 40.29], [0.04, 9.7, 39.44], [2.03, 8.59, 38.59], [2.03, 10.81, 37.74], [0.04, 9.7, 36.88], [2.03, 8.59, 36.03], [2.03, 10.81, 35.18], [0.04, 9.7, 34.33], [2.03, 8.59, 33.47], [2.03, 10.81, 32.62], [0.04, 9.7, 31.77], [2.03, 8.59, 30.91], [2.03, 10.81, 30.06], [0.04, 5.27, 41.15], [0.04, 7.49, 40.29], [2.03, 6.38, 39.44], [0.04, 5.27, 38.59], [0.04, 7.49, 37.74], [2.03, 6.38, 36.88], [0.04, 5.27, 36.03], [0.04, 7.49, 35.18], [2.03, 6.38, 34.33], [0.04, 5.27, 33.47], [0.04, 7.49, 32.62], [2.03, 6.38, 31.77], [0.04, 5.27, 30.91], [0.04, 7.49, 30.06], [2.03, 1.94, 41.15], [2.03, 4.16, 40.29], [0.04, 3.05, 39.44], [2.03, 1.94, 38.59], [2.03, 4.16, 37.74], [0.04, 3.05, 36.88], [2.03, 1.94, 36.03], [2.03, 4.16, 35.18], [0.04, 3.05, 34.33], [2.03, 1.94, 33.47], [2.03, 4.16, 32.62], [0.04, 3.05, 31.77], [2.03, 1.94, 30.91], [2.03, 4.16, 30.06]], "relaxed_positions_A": [[3.97, 1.5, 6.85], [1.99, 2.65, 7.11], [0.0, 5.94, 7.78], [3.98, 2.26, 8.9], [1.99, 3.42, 9.13], [3.98, 0.48, 10.45], [1.99, 1.7, 10.76], [0.0, 4.76, 11.69], [0.0, 1.14, 12.64], [1.99, 2.31, 13.01], [1.99, 6.02, 14.17], [1.99, 0.54, 14.54], [0.0, 3.57, 15.49], [1.99, 6.6, 16.44], [1.99, 1.12, 16.81], [1.99, 4.83, 17.97], [0.0, 6.0, 18.34], [0.0, 2.38, 19.29], [1.99, 5.41, 20.24], [0.0, 6.58, 20.6], [1.99, 3.64, 21.77], [0.0, 4.81, 22.14], [3.98, 1.24, 23.12], [1.99, 4.35, 24.01], [0.0, 5.42, 24.36], [2.0, 2.6, 25.52], [0.01, 3.63, 25.75], [2.03, 1.4, 28.38], [2.02, 4.4, 28.08], [0.03, 5.53, 28.04], [1.98, 8.15, 6.85], [3.98, 9.3, 7.11], [1.99, 12.59, 7.78], [1.99, 8.91, 8.9], [3.98, 10.07, 9.13], [1.99, 7.13, 10.45], [0.0, 8.35, 10.76], [1.99, 11.41, 11.69], [1.99, 7.79, 12.64], [0.0, 8.96, 13.01], [3.98, 12.67, 14.17], [0.0, 7.19, 14.54], [1.99, 10.22, 15.49], [0.0, 13.25, 16.44], [0.0, 7.77, 16.81], [3.98, 11.48, 17.97], [1.99, 12.66, 18.34], [1.99, 9.03, 19.29], [0.0, 12.06, 20.24], [1.99, 13.23, 20.6], [3.98, 10.29, 21.77], [1.99, 11.47, 22.14], [1.99, 7.87, 23.17], [3.98, 10.98, 23.97], [1.99, 12.03, 24.34], [3.97, 9.26, 25.65], [1.98, 10.3, 25.6], [2.03, 8.12, 28.32], [2.03, 11.09, 28.3], [0.04, 12.12, 28.08], [0.04, 11.83, 41.07], [0.04, 0.74, 40.22], [2.03, 12.94, 39.36], [0.04, 11.83, 38.51], [0.04, 0.74, 37.66], [2.03, 12.94, 36.81], [0.04, 11.83, 35.95], [0.04, 0.77, 35.14], [2.03, 12.98, 34.29], [0.04, 11.88, 33.44], [0.04, 0.81, 32.61], [2.03, 13.01, 31.73], [0.04, 11.93, 30.95], [0.04, 0.87, 30.1], [2.03, 8.5, 41.07], [2.03, 10.72, 40.22], [0.04, 9.61, 39.36], [2.03, 8.5, 38.51], [2.03, 10.72, 37.66], [0.04, 9.61, 36.81], [2.03, 8.5, 35.95], [2.03, 10.74, 35.15], [0.04, 9.64, 34.29], [2.03, 8.54, 33.43], [2.03, 10.78, 32.62], [0.04, 9.68, 31.72], [2.03, 8.59, 30.94], [2.03, 10.84, 30.11], [0.04, 5.18, 41.07], [0.04, 7.39, 40.22], [2.03, 6.28, 39.36], [0.04, 5.18, 38.51], [0.04, 7.39, 37.66], [2.03, 6.28, 36.81], [0.04, 5.18, 35.95], [0.04, 7.41, 35.14], [2.03, 6.32, 34.27], [0.04, 5.22, 33.42], [0.04, 7.45, 32.6], [2.03, 6.34, 31.69], [0.04, 5.26, 30.89], [0.04, 7.54, 30.09], [2.03, 1.85, 41.07], [2.03, 4.07, 40.22], [0.04, 2.96, 39.36], [2.03, 1.85, 38.51], [2.03, 4.07, 37.66], [0.04, 2.96, 36.81], [2.03, 1.85, 35.95], [2.03, 4.09, 35.14], [0.04, 3.0, 34.28], [2.03, 1.91, 33.43], [2.03, 4.13, 32.57], [0.04, 3.04, 31.7], [2.03, 1.94, 30.94], [2.03, 4.18, 29.97]], "largest_force_eV_per_A": 0.067}, "notes_on_the_results": {"warnings": ["Spin–orbit coupling may close or invert Bi₂O₂Te's gap, so its edges may be out by a few tenths of an eV.", "The Fermi level has reached r²SCAN's own conduction band, whose carriers hold it back, so the barriers are less sure. The edges are read just behind the relaxed atoms.", "The joined cell has rearranged, moving an atom of Te in Bi₂O₂Te by 2.8 Å, and another search could end elsewhere.", "The crystals have begun to react or mix, and the values include that. These atoms have lost at least half of their shortest bonds to their own crystal, and are bonded to the other: 1 Te of Bi₂O₂Te (from Bi to Fe).", "The comparison with measurements had no search of the whole zone, and took every spin–orbit shift from r²SCAN, so it doesn't test how the edges of Bi₂O₂Te are found here."], "why_null": "Values of electron_barrier_eV, hole_barrier_eV and interface_dipole_eV that aren't known to be sound are left out."}, "run_times": ["structure search with the learned potential PET-MAD and D3 (116 atoms): 338 s on 16 vCPUs (AMD EPYC).", "r²SCAN+rVV10 potentials and edges of a bulk crystal in our DFT code (5 atoms): 5 s on 16 vCPUs (Intel Xeon).", "HSE06 band edges of a bulk crystal in our DFT code (5 atoms): 6 s on 16 vCPUs (AMD EPYC).", "r²SCAN+rVV10 relaxation of a slab in our DFT code, 3 runs (56 to 116 atoms): 78 to 3,530 s each on 16 vCPUs (AMD EPYC).", "r²SCAN+rVV10 single point of a slab in our DFT code (116 atoms): 788 s on 60 vCPUs (AMD EPYC).", "r²SCAN+rVV10 single point of a slab in our DFT code, 2 runs (56 to 60 atoms): 238 to 567 s each on 16 vCPUs (AMD EPYC, Intel Xeon).", "HSE06 band edges of Bi₂O₂Te, at listed points and over the zone, in our DFT code (5 atoms): 12 s on 16 vCPUs (AMD EPYC).", "HSE06 band edges of Bi₂O₂Te over the zone, without and with spin–orbit coupling, each started from r²SCAN, in our DFT code (5 atoms): 234 s on 16 vCPUs (Intel Xeon)."]}